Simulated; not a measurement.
{"property": "how strain changes a point defect's energies", "host": "zircon-type HfSiO4", "formula": "HfSiO4", "defect": "Si on a site of Hf paired with a vacancy of Hf", "symbol": "Si_Hf–v_Hf", "method": "Plane-wave PAW DFT, in a supercell of 180 sites with one k-point away from Γ, Gaussian smearing of 0.01 eV and no symmetry, at 0 K and without vibrations, dispersion or spin–orbit coupling. Each charge starts from its own lowest site, structure and spin, which a search of many sites, rebonded shapes and random moves had found in r²SCAN and HSE06, without strain and with an older build. HSE06 relaxed the atoms to 0.005 eV/Å without strain, and to 0.01 at each strain of the series. DD-r²SCAN and r²SCAN each moved the atoms again, without strain. Each method has its own lattice and elastic constants, and its cutoff's middle is 510 eV in HSE06, 570 eV in DD-r²SCAN and 570 eV in r²SCAN. DD-r²SCAN is a dielectric-dependent global hybrid on r²SCAN, whose 26.9% of exact exchange is the inverse of r²SCAN's optical permittivity. Each relaxed cell was searched for lower electronic states, with an open shell's net spin held. A strained one starts from the unstrained structure and magnetic order, so another form may come lower under strain. Dipoles come from the stress less the perfect supercell's, averaged over the defect's own symmetry. Charged formation energies have Kumagai and Oba's correction, with r²SCAN's static permittivity and its slope in the strain. Their dipoles take the band edge's own slope, in place of the program's estimated offset.", "known_error": "Against measurements, and as a share of their mean size, HSE06 missed the volumes of 12 dopants in Si, Ge, GaAs and diamond by 20% on average, the pressure shifts of 16 levels in Si, Ge, GaAs and InP by 19%, and the traceless dipoles of 6 defects in Si and diamond by 26%, with every clear sign right. Most of those levels' shifts are largely the band's own. No other host was checked, and so no oxide or nitride.", "definitions": "Strain and stress are positive in tension. The conventional cell's a lies along x and its b in the plane of x and y, and tensors are listed as xx, yy, zz, yz, xz and xy. The elastic dipole is minus the formation energy's slope in the strain, with the atoms' chemical potentials fixed. The relaxation volume is that energy's slope in the pressure, where 1 Å³ is 6.24 meV/GPa. It's the crystal's change of volume at a fixed number of sites. An atom's listed neighbours are only its nearest, and may leave out bonds that are over about a tenth longer. So these volumes and the series leave out the new site that a vacancy's atom may take elsewhere, which its formation volume and enthalpy would include. A charged defect's values depend on where its electrons go, and have the Fermi level tied to the valence band's top unless they name the conduction band. Where a strain splits either edge, dipoles and slopes take its mean, while the series takes the highest valence state and the lowest conduction one. Under biaxial strain the crystal is a film on the named plane with a free face, and under uniaxial stress a bar along the named direction with free sides, both by linear elasticity. Slopes are for the printed orientation under each equivalent plane or direction. The series takes at each sign the one that lowers the energy most, as if the defect could turn. Each charge is oriented and turned by itself, so the difference of two charges' printed slopes needn't be a level's. The values hold only for the printed form and its copies under the host's symmetry. Any form on an unlike site or along an unlike bond wasn't strained, though it can lie close in energy and have slopes of the other sign.", "notes": ["By the search it can also take the charge -4, +1, +2 and +3, at which it wasn't strained.", "All the methods share a supercell and k-point that needn't have the host's symmetry. Where an unpaired electron has nearly equal orbitals to choose from, that can pick one or turn the dipole."], "host_crystal": {"space_group": "I4_1/amd", "a_b_c_Å": {"HSE06": [6.591, 6.591, 5.958], "DD-r²SCAN": [6.552, 6.552, 5.937], "r²SCAN": [6.581, 6.581, 5.971]}, "volume_per_atom_Å3": {"HSE06": 10.78, "DD-r²SCAN": 10.62, "r²SCAN": 10.78}, "bulk_modulus_GPa": {"HSE06": 231, "DD-r²SCAN": 248, "r²SCAN": 235}, "elastic_constants_in_HSE06_GPa": {"C11": 438, "C12": 66, "C13": 155, "C33": 507, "C44": 116, "C66": 53}, "band_gap_eV": {"HSE06": 7.24, "DD-r²SCAN": 8.67, "r²SCAN": 5.99}, "gap_under_pressure_meV_per_GPa": {"HSE06": 24.6, "DD-r²SCAN": 24.3, "r²SCAN": 24.8}, "dipole_to_add_per_unit_charge_for_the_conduction_band_in_HSE06_eV": [5.8, 5.8, 5.3, 0.0, 0.0, 0.0]}, "states": [{"charge": 0, "net_spin_μB": 2, "structure_in_HSE06": {"point_group_within_0.04_Å": "1", "in_words": "One Si lies between the sites, with 4 O at 1.59 to 1.66 Å. A site of Hf, which in the perfect crystal has 8 neighbours at a mean 2.19 Å, is empty, with 1 O at 1.85 Å and 7 O at 2.10 to 2.52 Å from its middle. A site of Hf, which in the perfect crystal has 8 neighbours at a mean 2.19 Å, is empty, with 1 O at 1.94 Å, 3 O at 2.10 to 2.14 Å and 4 O at 2.39 to 2.50 Å from its middle. The host's other largest moves are O by 0.92 Å, O by 0.61 Å, O by 0.48 Å and O by 0.41 Å. The largest moments, in μB, are 0.82 on O and 0.82 on O.", "nearest_atoms_Å": ["Si -0.68 -0.04 -0.01", "O 0.19 -0.38 -1.29", "O 0.19 0.23 1.31", "O -1.65 1.30 -0.18", "O -1.71 -1.32 0.23", "O 1.84 2.04 0.29", "O 2.39 -1.57 0.26", "O 0.36 -3.69 1.21", "O 0.30 3.87 -1.05", "O 0.92 2.69 1.19", "O 1.66 1.67 -2.76", "O -1.01 1.68 -2.83", "O -1.01 -1.70 2.85", "O 1.67 -1.66 2.86", "O 0.36 -2.99 -1.35", "O 4.37 1.69 -0.39"]}, "Bader_charges_and_volumes_in_HSE06": "Si +3.33 e and 2.8 Å³; the perfect host's Hf +2.85 e and 9.4 Å³; the perfect host's O -1.54 e and 13.1 Å³; the perfect host's Si +3.30 e and 2.8 Å³", "elastic_dipole_eV": {"HSE06": [0.7, 9.8, 21.0, -3.8, 2.6, 2.9], "DD-r²SCAN": [-1.9, 7.7, 20.0, -3.4, 3.5, 3.1], "r²SCAN": [-1.2, 7.0, 16.5, -4.8, 1.9, 2.5]}, "relaxation_volume_Å3": {"HSE06": 6.0, "DD-r²SCAN": 4.4, "r²SCAN": 4.1}, "slopes_of_the_formation_energy": {"meV_per_%_of_biaxial_strain": {"(0 0 1)": {"HSE06": 23, "DD-r²SCAN": 64, "r²SCAN": 45}}, "meV_per_%_of_strain_under_uniaxial_stress": {"[1 0 0]": {"HSE06": 59, "DD-r²SCAN": 81, "r²SCAN": 64}, "[0 1 0]": {"HSE06": -37, "DD-r²SCAN": -21, "r²SCAN": -22}}}}, {"charge": -1, "net_spin_μB": 1, "structure_in_HSE06": {"point_group_within_0.04_Å": "1", "in_words": "One Si lies between the sites, with 4 O at 1.59 to 1.67 Å. A site of Hf, which in the perfect crystal has 8 neighbours at a mean 2.19 Å, is empty, with 1 O at 1.86 Å and 7 O at 2.10 to 2.53 Å from its middle. A site of Hf, which in the perfect crystal has 8 neighbours at a mean 2.19 Å, is empty, with 1 O at 1.95 Å, 3 O at 2.11 to 2.19 Å and 4 O at 2.39 to 2.53 Å from its middle. The host's other largest moves are O by 0.92 Å, O by 0.61 Å, O by 0.48 Å and O by 0.42 Å. The largest moments, in μB, are 0.82 on O.", "nearest_atoms_Å": ["Si -0.68 -0.04 0.00", "O 0.19 -0.38 -1.29", "O 0.18 0.23 1.32", "O -1.65 1.29 -0.18", "O -1.71 -1.32 0.23", "O 1.84 2.03 0.29", "O 0.31 -3.68 1.20", "O 2.50 -1.59 0.36", "O 0.30 3.87 -1.05", "O 0.92 2.69 1.19", "O 1.65 1.68 -2.76", "O -1.02 1.69 -2.83", "O 1.65 -1.67 2.88", "O -1.03 -1.68 2.86", "O 0.32 -3.00 -1.38", "O 4.37 1.68 -0.39"]}, "Bader_charges_and_volumes_in_HSE06": "Si +3.33 e and 2.8 Å³", "elastic_dipole_eV": {"HSE06": [3.1, 11.6, 22.4, -3.4, 0.8, 2.8], "DD-r²SCAN": [0.5, 9.4, 21.2, -3.1, 1.4, 3.0], "r²SCAN": [0.6, 8.4, 18.3, -4.7, 1.0, 2.4]}, "relaxation_volume_Å3": {"HSE06": 7.4, "DD-r²SCAN": 5.6, "r²SCAN": 5.2}, "relaxation_volume_with_the_Fermi_level_at_the_conduction_band_Å3": {"HSE06": 3.4, "DD-r²SCAN": 1.7, "r²SCAN": 1.2}, "slopes_of_the_formation_energy": {"meV_per_%_of_biaxial_strain": {"(0 0 1)": {"HSE06": -11, "DD-r²SCAN": 30, "r²SCAN": 24}}, "meV_per_%_of_strain_under_uniaxial_stress": {"[1 0 0]": {"HSE06": 39, "DD-r²SCAN": 61, "r²SCAN": 53}, "[0 1 0]": {"HSE06": -49, "DD-r²SCAN": -33, "r²SCAN": -30}}}}, {"charge": -2, "net_spin_μB": 0, "structure_in_HSE06": {"point_group_within_0.1_Å": "1", "in_words": "One Si lies between the sites, with 4 O at 1.59 to 1.67 Å. A site of Hf, which in the perfect crystal has 8 neighbours at a mean 2.19 Å, is empty, with 1 O at 1.86 Å and 7 O at 2.10 to 2.53 Å from its middle. A site of Hf, which in the perfect crystal has 8 neighbours at a mean 2.19 Å, is empty, with 1 O at 1.95 Å, 3 O at 2.14 to 2.21 Å and 4 O at 2.40 to 2.55 Å from its middle. The host's other largest moves are O by 0.93 Å, O by 0.61 Å, O by 0.49 Å and O by 0.42 Å.", "nearest_atoms_Å": ["Si -0.68 -0.05 0.00", "O 0.19 -0.37 -1.29", "O 0.18 0.23 1.32", "O -1.65 1.30 -0.18", "O -1.72 -1.31 0.23", "O 1.83 2.02 0.30", "O 2.51 -1.56 0.35", "O 0.30 3.87 -1.06", "O 0.33 -3.80 1.10", "O 0.91 2.69 1.19", "O 1.65 1.68 -2.77", "O -1.01 1.68 -2.83", "O 1.66 -1.63 2.90", "O -1.03 -1.66 2.86", "O 0.32 -2.98 -1.41", "O 4.36 1.68 -0.39"]}, "Bader_charges_and_volumes_in_HSE06": "Si +3.33 e and 2.8 Å³", "elastic_dipole_eV": {"HSE06": [6.0, 14.9, 25.3, -5.2, 0.8, 3.3], "DD-r²SCAN": [3.4, 12.7, 24.0, -5.1, 1.3, 3.5], "r²SCAN": [3.5, 12.2, 22.8, -5.1, 1.1, 3.3]}, "relaxation_volume_Å3": {"HSE06": 9.5, "DD-r²SCAN": 7.5, "r²SCAN": 7.7}, "relaxation_volume_with_the_Fermi_level_at_the_conduction_band_Å3": {"HSE06": 1.6, "DD-r²SCAN": -0.3, "r²SCAN": -0.2}, "slopes_of_the_formation_energy": {"meV_per_%_of_biaxial_strain": {"(0 0 1)": {"HSE06": -54, "DD-r²SCAN": -14, "r²SCAN": -16}}, "meV_per_%_of_strain_under_uniaxial_stress": {"[1 0 0]": {"HSE06": 21, "DD-r²SCAN": 42, "r²SCAN": 38}, "[0 1 0]": {"HSE06": -72, "DD-r²SCAN": -55, "r²SCAN": -53}}}}], "levels": [{"transition": "(0/-1)", "above_the_valence_band_eV": {"HSE06": 1.24, "DD-r²SCAN": 2.09, "r²SCAN": 0.48}, "growth_of_its_distance_from_the_valence_band_meV_per_GPa": {"HSE06": 8, "DD-r²SCAN": 8, "r²SCAN": 7}, "growth_of_its_distance_from_the_conduction_band_meV_per_GPa": {"HSE06": 16, "DD-r²SCAN": 17, "r²SCAN": 18}}, {"transition": "(-1/-2)", "above_the_valence_band_eV": {"HSE06": 1.49, "DD-r²SCAN": 2.35, "r²SCAN": 0.77}, "growth_of_its_distance_from_the_valence_band_meV_per_GPa": {"HSE06": 13, "DD-r²SCAN": 12, "r²SCAN": 15}, "growth_of_its_distance_from_the_conduction_band_meV_per_GPa": {"HSE06": 12, "DD-r²SCAN": 12, "r²SCAN": 9}}], "agreement_of_the_methods": "Each of the defect's volumes and slopes has 3 methods. Of the 18 that aren't close to zero, they differ on the sign of 2 (the biaxial slope for the charge -1 on (0 0 1) and the volume of the charge -2 at the conduction band), and their range is a median 34% of the largest size. They agree on the order of the charges' volumes.", "series_in_HSE06": {"hydrostatic_pressure": {"volume_change_%": [-1.5, 0.0, 1.5], "pressure_GPa": [3.61, 0.0, -3.33], "band_gap_eV": [7.323, 7.238, 7.152], "charge_0": {"change_in_formation_energy_meV": [94, 0, -167], "mean_distance_from_Si_to_its_4_nearest_O_Å": [1.625, 1.629, 1.632], "mean_distance_from_an_empty_site_of_Hf_to_its_neighbours_Å": [2.239, 2.26, 2.282]}, "charge_-1": {"change_in_formation_energy_meV": [116, 0, -194], "mean_distance_from_Si_to_its_4_nearest_O_Å": [1.625, 1.629, 1.632], "mean_distance_from_an_empty_site_of_Hf_to_its_neighbours_Å": [2.248, 2.271, 2.292]}, "charge_-2": {"change_in_formation_energy_meV": [155, 0, -237], "mean_distance_from_Si_to_its_4_nearest_O_Å": [1.625, 1.628, 1.631], "mean_distance_from_an_empty_site_of_Hf_to_its_neighbours_Å": [2.258, 2.279, 2.301]}, "(0/-1)_above_the_valence_band_eV": [1.266, 1.243, 1.216], "(-1/-2)_above_the_valence_band_eV": [1.532, 1.493, 1.449]}, "biaxial_strain_on_(0 0 1)": {"strain_%": [-2.0, -1.0, 0.0, 1.0, 2.0], "stress_GPa": [-9.11, -4.33, 0.0, 3.88, 7.31], "volume_change_per_unit_strain": 1.39, "band_gap_eV": [7.374, 7.32, 7.238, 7.15, 7.062], "rise_of_the_valence_top_beyond_its_mean_slope_meV": [-2, 1, 0, 5, 11], "charge_0": {"change_in_formation_energy_meV": [-294, -83, 0, -35, -176], "mean_distance_from_Si_to_its_4_nearest_O_Å": [1.624, 1.626, 1.629, 1.631, 1.633], "mean_distance_from_an_empty_site_of_Hf_to_its_neighbours_Å": [2.228, 2.244, 2.26, 2.276, 2.292]}, "charge_-1": {"change_in_formation_energy_meV": [-247, -59, 0, -72, -262], "mean_distance_from_Si_to_its_4_nearest_O_Å": [1.624, 1.626, 1.629, 1.631, 1.632], "mean_distance_from_an_empty_site_of_Hf_to_its_neighbours_Å": [2.238, 2.254, 2.271, 2.286, 2.302]}, "charge_-2": {"change_in_formation_energy_meV": [-174, -24, 0, -117, -358], "mean_distance_from_Si_to_its_4_nearest_O_Å": [1.624, 1.626, 1.628, 1.63, 1.632], "mean_distance_from_an_empty_site_of_Hf_to_its_neighbours_Å": [2.248, 2.264, 2.279, 2.295, 2.31]}, "(0/-1)_above_the_valence_band_eV": [1.29, 1.267, 1.243, 1.206, 1.158], "(-1/-2)_above_the_valence_band_eV": [1.566, 1.528, 1.493, 1.447, 1.397]}, "uniaxial_stress_along_[1 0 0]_unless_another_is_named": {"strain_%": [-1.0, 0.0, 1.0], "stress_GPa": [-4.05, 0.0, 3.74], "volume_change_per_unit_strain": 0.66, "band_gap_eV": [7.277, 7.238, 7.197], "charge_0": {"direction": ["[1 0 0]", null, "[0 1 0]"], "change_in_formation_energy_meV": [-87, 0, -64], "mean_distance_from_Si_to_its_4_nearest_O_Å": [1.627, 1.629, 1.629], "mean_distance_from_an_empty_site_of_Hf_to_its_neighbours_Å": [2.253, 2.26, 2.269]}, "charge_-1": {"direction": ["[1 0 0]", null, "[0 1 0]"], "change_in_formation_energy_meV": [-72, 0, -76], "mean_distance_from_Si_to_its_4_nearest_O_Å": [1.627, 1.629, 1.629], "mean_distance_from_an_empty_site_of_Hf_to_its_neighbours_Å": [2.264, 2.271, 2.279]}, "charge_-2": {"direction": ["[1 0 0]", null, "[0 1 0]"], "change_in_formation_energy_meV": [-57, 0, -99], "mean_distance_from_Si_to_its_4_nearest_O_Å": [1.627, 1.628, 1.629], "mean_distance_from_an_empty_site_of_Hf_to_its_neighbours_Å": [2.272, 2.279, 2.287]}, "(0/-1)_above_the_valence_band_eV": [1.259, 1.243, 1.231], "(-1/-2)_above_the_valence_band_eV": [1.508, 1.493, 1.47]}}, "run_times": ["HSE06 relaxation and search for lower states of the perfect supercell, in the DFT code (180 atoms): 38 s on one H200.", "HSE06 relaxation and search for lower states, in the DFT code, 3 runs (179 atoms): 43 to 66 s each on one H100.", "HSE06 relaxations and searches for lower states under strain of the perfect supercell, in the DFT code, 4 runs (180 atoms): 69 to 143 s each on one H200.", "HSE06 relaxations and searches for lower states under strain, in the DFT code, 3 runs (179 atoms): 275 to 414 s each on one H100.", "DD-r²SCAN relaxation and search for lower states of the perfect supercell, in the DFT code (180 atoms): 55 s on one H200.", "DD-r²SCAN relaxation and search for lower states, in the DFT code, 3 runs (179 atoms): 83 to 94 s each on one H100.", "r²SCAN relaxation and search for lower states of the perfect supercell, in the DFT code (180 atoms): 201 s on 16 vCPUs (AMD EPYC).", "r²SCAN relaxation and search for lower states, in the DFT code, 3 runs (179 atoms): 493 to 858 s each on 16 vCPUs (AMD EPYC 9755, Intel Xeon 6975P-C)."]}